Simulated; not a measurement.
{"material": "Pnma YF₃(010) on Immm CsO(011)", "family": "junctions of semiconductors and insulators", "design": {"substrate": "CsO", "film": "YF3", "fit": 1}, "method": "One abrupt interface between two stoichiometric slabs in vacuum, at 0 K, with the film strained to the substrate. Indices are on the axes of each space group's standard setting. Each crystal was relaxed beforehand in r²SCAN+rVV10 in VASP. The learned potential PET-MAD ranked its faces and endings, and with D3 chose the arrangement, and but for magnetic metals and some other magnets set the film's thinning and inner displacements and each slab's far face, which DFT holds as they are. r²SCAN+rVV10 in our DFT code (PAW, 480 eV, dipole correction) relaxed up to 6 Å on each side of the interface, and the same atoms of each slab alone, for up to three pairs of endings. The values are those of the pair with the highest work of separation less the cost of its two cuts, which is the potential's less what the bare slabs gain in DFT. Band edges are those of the unstrained bulk crystals in HSE06, plus any spin–orbit shift from r²SCAN in VASP, lined up by the atoms' potentials in each slab's middle, and followed to the interface along any field there.", "check_against_measurements": {"summary": "The valence offsets were compared with published measurements on 103 pairs, whatever face was measured, and the conduction offsets on 40, many of them derived from measured gaps. They were 0.91 and 0.93 eV off (root mean square). Half of the valence offsets were within 0.38 eV, but 19 missed by over 1 eV, and the worst by 3.9 eV. Sorted afterwards, those with a face that is said to be made neutral by a partly filled plane, or with a warning of a field, did no better than predicting no change, and those with a gap of over 6 eV were about 1.2 eV off. The work and the dipole are unchecked. About a fifth of the library was added after this comparison: most of its magnets, ordered alloys and semimetals, every crystal of over 24 atoms, and those with Pr, Nd or a noble gas.", "properties": {"valence offset": {"bar": "missed, with a mean error in a change of 0.92 eV, against a bar of 0.35 and 1.76 for predicting no change", "least_change_taken_as_resolved": "0.95 eV"}, "conduction offset": {"bar": "missed, with a mean error in a change of 0.70 eV, against a bar of 0.35 and 1.42 for predicting no change", "least_change_taken_as_resolved": "0.95 eV"}}}, "known_limit": "Our DFT code often warns that a k-mesh, which is shifted off Γ, lacks the crystal's symmetry. For 107 bulk crystals with that warning, the HSE06 gaps were within 0.1 eV of VASP's. Its effect on the slabs is untested.", "warnings": ["Nothing tests how far the two crystals would react in time, or whether this interface could be grown. Other faces, endings or oxygen contents can give very different values."], "substrate": {"formula": "CsO", "space_group": "Immm", "lattice_lengths_A": [4.281, 6.384, 7.485], "face": "(011)", "cells_in_the_ending": 1, "outer_planes_before_relaxing": "Cs, O at 0.6 Å, O at 1.8 Å, Cs at 2.4 Å", "on_the_relaxed_bare_face": "each element's outermost atom lies at a depth of 0.0 Å for Cs and 0.7 Å for O", "hse06_gap_eV": 3.23, "r2scan_rvv10_gap_without_spin_orbit_coupling_eV": 2.08, "spin_orbit_coupling_included": true, "bare_ionisation_energy_eV": 2.46, "bare_electron_affinity_eV": -0.76}, "film": {"formula": "YF3", "space_group": "Pnma", "lattice_lengths_A": [6.37, 6.835, 4.34], "face": "(010)", "cells_in_the_ending": 1, "outer_planes_before_relaxing": "F₂, Y₂F₂ at 1.3 Å, F₂ at 2.6 Å", "on_the_relaxed_bare_face": "each element's outermost atom lies at a depth of 0.0 Å for F and 1.3 Å for Y", "note": "The lattice lengths are the unstrained crystal's, and the bare levels the strained film's.", "hse06_gap_eV": 10.31, "r2scan_rvv10_gap_without_spin_orbit_coupling_eV": 8.72, "spin_orbit_coupling_included": true, "bare_ionisation_energy_eV": 10.77, "bare_electron_affinity_eV": 0.45}, "fit": "3 cells of YF₃(010) on 4 of CsO(011), with [001] along [100], in 84.2 Å² and 208 atoms; the film is strained by +3.0% and −1.4% in the plane and −0.6% along its normal", "values": {"valence_offset_eV": -8.03, "conduction_offset_eV": -0.94, "work_of_separation_J_per_m2": 0.18, "shortest_distance_across_A": 3.23, "interface_dipole_eV": 0.27, "alignment": "staggered (type II), with the lower conduction edge in YF₃ and the higher valence edge in CsO"}, "standard_errors": {}, "definitions": {"valence_offset_eV": "The film's valence edge less the substrate's.", "conduction_offset_eV": "The film's conduction edge less the substrate's.", "work_of_separation_J_per_m2": "The energy to part the interface into two relaxed slabs, with the film still strained.", "shortest_distance_across_A": "The shortest distance between an atom of the substrate and one of the film.", "interface_dipole_eV": "How far joining raises the film's levels against the substrate's, from where a common vacuum level puts them."}, "search": ["the learned potential PET-MAD, with D3's dispersion, relaxed 32 placings, and has a work of separation of 0.47 J/m² for this one", "CsO ends, before relaxing and in one cell of its face, in Cs, O at 0.6 Å, O at 1.8 Å, Cs at 2.4 Å", "YF₃ ends, before relaxing and in one cell of its face, in F₂, Y₂F₂ at 1.3 Å, F₂ at 2.6 Å"], "other_endings": [], "bonding": "shortest distance across 3.23 Å (F–Cs, the film's atom first); contacts within 1.17 times their covalent radii and 0.7 Å of both atoms' shortest: F–Cs 7.1 per nm² at 3.23–3.34 Å", "structure": {"cell_A": [[4.281, 0.0, 0.0], [0.0, 19.675, 0.0], [0.0, 0.0, 53.76]], "symbols": "Cs O O Cs Cs O O Cs Cs O O Cs Cs O O Cs Cs O O Cs Cs O O Cs Cs O O Cs Cs O O Cs Cs O O Cs Cs O O Cs Cs O O Cs Cs O O Cs Cs O O Cs Cs O O Cs Cs O O Cs Cs O O Cs F F Y Y F F F F F F Y Y F F F F F F Y Y F F F F F F Y Y F F F F F F Y Y F F F F F F Y Y F F F F F F Y Y F F F F F F Y Y F F F F F F Y Y F F F F F F Y Y F F F F F F Y Y F F F F F F Y Y F F F F F F Y Y F F F F F F Y Y F F F F F F Y Y F F F F F F Y Y F F F F F F Y Y F F F F F F Y Y F F F F", "substrate_atoms": 64, "positions_from_the_learned_potential_A": [[4.26, 1.58, 7.13], [4.26, 4.65, 7.86], [2.12, 0.74, 8.97], [2.13, 3.76, 9.62], [2.14, 0.9, 12.08], [2.14, 3.91, 12.71], [2.14, 4.89, 13.86], [0.0, 2.98, 14.5], [0.0, 0.12, 16.94], [0.0, 3.13, 17.57], [4.28, 4.11, 18.72], [2.14, 2.21, 19.35], [4.26, 4.29, 21.85], [2.1, 2.33, 22.36], [2.1, 3.32, 23.48], [4.21, 1.52, 24.31], [2.12, 6.5, 7.13], [2.12, 9.57, 7.86], [4.26, 5.66, 8.97], [4.27, 8.68, 9.62], [4.28, 5.82, 12.08], [0.0, 8.83, 12.71], [4.28, 9.81, 13.86], [2.14, 7.9, 14.5], [2.14, 5.04, 16.94], [2.14, 8.05, 17.57], [2.14, 9.03, 18.72], [0.0, 7.12, 19.35], [2.3, 9.17, 21.85], [0.17, 7.23, 22.41], [0.18, 8.24, 23.51], [2.31, 6.45, 24.42], [4.26, 11.42, 7.13], [4.26, 14.49, 7.86], [2.12, 10.58, 8.97], [2.13, 13.59, 9.62], [2.14, 10.74, 12.08], [2.14, 13.75, 12.71], [2.14, 14.73, 13.86], [0.0, 12.82, 14.5], [0.0, 9.96, 16.94], [0.0, 12.97, 17.57], [4.28, 13.95, 18.72], [2.14, 12.04, 19.35], [0.07, 14.12, 21.87], [2.23, 12.15, 22.36], [2.23, 13.13, 23.49], [0.11, 11.31, 24.31], [2.12, 16.34, 7.13], [2.12, 19.41, 7.86], [4.26, 15.5, 8.97], [4.27, 18.51, 9.62], [4.28, 15.65, 12.08], [0.0, 18.67, 12.71], [4.28, 19.64, 13.86], [2.14, 17.74, 14.5], [2.14, 14.88, 16.94], [2.14, 17.89, 17.57], [2.14, 18.87, 18.72], [0.0, 16.96, 19.35], [2.03, 19.0, 21.87], [4.15, 17.05, 22.43], [4.15, 18.07, 23.53], [2.01, 16.28, 24.44], [1.69, 1.81, 46.63], [2.65, 18.2, 46.63], [2.86, 3.23, 45.37], [1.47, 19.63, 45.37], [3.67, 0.88, 45.4], [0.66, 17.27, 45.4], [2.71, 18.24, 44.06], [1.62, 1.85, 44.06], [3.73, 2.99, 43.23], [0.61, 19.38, 43.23], [3.54, 18.03, 41.95], [0.8, 1.63, 41.95], [2.89, 0.64, 41.94], [1.45, 3.91, 41.94], [0.62, 19.37, 40.68], [3.72, 2.97, 40.68], [1.58, 1.84, 39.81], [2.76, 18.24, 39.81], [2.95, 3.18, 38.54], [1.39, 19.57, 38.55], [3.59, 0.9, 38.55], [0.75, 17.3, 38.55], [2.75, 18.23, 37.28], [1.58, 1.84, 37.28], [3.72, 2.97, 36.42], [0.61, 19.37, 36.42], [3.53, 18.03, 35.15], [0.81, 1.64, 35.15], [2.89, 0.64, 35.15], [1.45, 3.91, 35.15], [0.62, 19.37, 33.88], [3.72, 2.97, 33.88], [1.58, 1.84, 33.02], [2.76, 18.24, 33.02], [2.95, 3.18, 31.79], [1.4, 19.57, 31.79], [3.59, 0.89, 31.73], [0.76, 17.29, 31.72], [2.77, 18.22, 30.43], [1.58, 1.83, 30.46], [3.75, 2.97, 29.62], [0.61, 19.35, 29.6], [3.64, 18.0, 28.35], [0.75, 1.59, 28.39], [2.82, 0.66, 28.27], [1.54, 3.95, 28.27], [0.5, 19.45, 27.02], [3.87, 3.0, 27.04], [1.69, 8.36, 46.63], [2.65, 5.08, 46.63], [2.86, 9.79, 45.37], [1.47, 6.51, 45.37], [3.67, 7.44, 45.4], [0.66, 4.15, 45.4], [2.71, 5.13, 44.06], [1.62, 8.41, 44.06], [3.73, 9.55, 43.23], [0.61, 6.27, 43.23], [3.54, 4.91, 41.95], [0.8, 8.19, 41.95], [2.89, 7.2, 41.94], [1.45, 10.47, 41.94], [0.62, 6.25, 40.68], [3.72, 9.53, 40.68], [1.58, 8.4, 39.81], [2.76, 5.12, 39.81], [2.95, 9.74, 38.54], [1.39, 6.46, 38.55], [3.59, 7.46, 38.55], [0.75, 4.18, 38.55], [2.75, 5.12, 37.28], [1.58, 8.4, 37.28], [3.72, 9.53, 36.42], [0.61, 6.25, 36.42], [3.53, 4.91, 35.15], [0.81, 8.2, 35.15], [2.89, 7.19, 35.15], [1.45, 10.47, 35.15], [0.62, 6.25, 33.88], [3.72, 9.53, 33.88], [1.58, 8.4, 33.02], [2.76, 5.12, 33.02], [2.94, 9.73, 31.79], [1.38, 6.46, 31.78], [3.58, 7.45, 31.72], [0.75, 4.18, 31.72], [2.76, 5.12, 30.44], [1.57, 8.38, 30.43], [3.73, 9.52, 29.61], [0.58, 6.25, 29.59], [3.62, 4.85, 28.37], [0.7, 8.16, 28.35], [2.78, 7.24, 28.2], [1.52, 10.5, 28.27], [0.45, 6.29, 27.0], [3.83, 9.61, 27.02], [1.69, 14.92, 46.63], [2.65, 11.64, 46.63], [2.86, 16.35, 45.37], [1.47, 13.07, 45.37], [3.67, 13.99, 45.4], [0.66, 10.71, 45.4], [2.71, 11.69, 44.06], [1.62, 14.96, 44.06], [3.73, 16.1, 43.23], [0.61, 12.82, 43.23], [3.54, 11.47, 41.95], [0.8, 14.75, 41.95], [2.89, 13.75, 41.94], [1.45, 17.03, 41.94], [0.62, 12.81, 40.68], [3.72, 16.09, 40.68], [1.58, 14.96, 39.81], [2.76, 11.68, 39.81], [2.95, 16.29, 38.54], [1.39, 13.02, 38.55], [3.59, 14.02, 38.55], [0.75, 10.74, 38.55], [2.75, 11.68, 37.28], [1.58, 14.96, 37.28], [3.72, 16.09, 36.42], [0.61, 12.81, 36.42], [3.53, 11.47, 35.15], [0.81, 14.75, 35.15], [2.89, 13.75, 35.15], [1.45, 17.03, 35.15], [0.62, 12.81, 33.88], [3.72, 16.09, 33.88], [1.58, 14.96, 33.02], [2.76, 11.68, 33.02], [2.95, 16.29, 31.78], [1.39, 13.01, 31.79], [3.59, 14.02, 31.72], [0.75, 10.73, 31.72], [2.75, 11.67, 30.46], [1.58, 14.95, 30.44], [3.76, 16.09, 29.58], [0.59, 12.8, 29.62], [3.59, 11.43, 28.39], [0.72, 14.69, 28.37], [2.8, 13.79, 28.26], [1.57, 17.07, 28.2], [0.48, 12.84, 27.04], [3.89, 16.12, 27.0]], "relaxed_positions_A": [[4.26, 1.58, 7.13], [4.26, 4.65, 7.86], [2.12, 0.74, 8.97], [2.13, 3.76, 9.62], [2.14, 0.9, 12.08], [2.14, 3.91, 12.71], [2.14, 4.89, 13.86], [0.0, 2.98, 14.5], [0.0, 0.12, 16.94], [0.0, 3.13, 17.57], [4.28, 4.11, 18.72], [2.14, 2.21, 19.35], [4.27, 4.27, 21.82], [2.1, 2.33, 22.49], [2.11, 3.38, 23.55], [4.22, 1.47, 24.25], [2.12, 6.5, 7.13], [2.12, 9.57, 7.86], [4.26, 5.66, 8.97], [4.27, 8.68, 9.62], [4.28, 5.82, 12.08], [0.0, 8.83, 12.71], [4.28, 9.81, 13.86], [2.14, 7.9, 14.5], [2.14, 5.04, 16.94], [2.14, 8.05, 17.57], [2.14, 9.03, 18.72], [0.0, 7.12, 19.35], [2.26, 9.15, 21.83], [0.14, 7.22, 22.52], [0.14, 8.28, 23.57], [2.27, 6.38, 24.31], [4.26, 11.42, 7.13], [4.26, 14.49, 7.86], [2.12, 10.58, 8.97], [2.13, 13.59, 9.62], [2.14, 10.74, 12.08], [2.14, 13.75, 12.71], [2.14, 14.73, 13.86], [0.0, 12.82, 14.5], [0.0, 9.96, 16.94], [0.0, 12.97, 17.57], [4.28, 13.95, 18.72], [2.14, 12.04, 19.35], [0.04, 14.1, 21.82], [2.21, 12.16, 22.49], [2.21, 13.21, 23.55], [0.1, 11.3, 24.25], [2.12, 16.34, 7.13], [2.12, 19.41, 7.86], [4.26, 15.5, 8.97], [4.27, 18.51, 9.62], [4.28, 15.65, 12.08], [0.0, 18.67, 12.71], [4.28, 19.64, 13.86], [2.14, 17.74, 14.5], [2.14, 14.88, 16.94], [2.14, 17.89, 17.57], [2.14, 18.87, 18.72], [0.0, 16.96, 19.35], [2.05, 18.99, 21.84], [4.17, 17.05, 22.53], [4.18, 18.12, 23.58], [2.04, 16.22, 24.31], [1.69, 1.81, 46.57], [2.65, 18.21, 46.57], [2.86, 3.24, 45.31], [1.47, 19.63, 45.31], [3.67, 0.89, 45.35], [0.67, 17.28, 45.35], [2.72, 18.25, 44.01], [1.62, 1.86, 44.01], [3.73, 3.0, 43.18], [0.61, 19.39, 43.18], [3.54, 18.04, 41.9], [0.8, 1.64, 41.9], [2.89, 0.64, 41.89], [1.45, 3.92, 41.89], [0.62, 19.38, 40.63], [3.72, 2.98, 40.62], [1.58, 1.85, 39.76], [2.76, 18.24, 39.76], [2.95, 3.19, 38.49], [1.39, 19.58, 38.49], [3.59, 0.91, 38.49], [0.75, 17.3, 38.49], [2.76, 18.24, 37.23], [1.58, 1.85, 37.23], [3.72, 2.98, 36.36], [0.62, 19.38, 36.36], [3.53, 18.04, 35.1], [0.81, 1.64, 35.1], [2.89, 0.64, 35.1], [1.45, 3.92, 35.09], [0.62, 19.38, 33.83], [3.72, 2.98, 33.83], [1.58, 1.85, 32.96], [2.76, 18.24, 32.96], [2.93, 3.2, 31.71], [1.41, 19.59, 31.7], [3.6, 0.9, 31.71], [0.75, 17.3, 31.71], [2.76, 18.23, 30.41], [1.6, 1.84, 30.42], [3.77, 2.97, 29.62], [0.59, 19.36, 29.6], [3.65, 17.99, 28.27], [0.75, 1.59, 28.32], [2.82, 0.66, 28.27], [1.54, 3.94, 28.27], [0.54, 19.43, 27.05], [3.84, 2.99, 27.07], [1.69, 8.37, 46.57], [2.65, 5.09, 46.57], [2.86, 9.8, 45.31], [1.47, 6.52, 45.31], [3.67, 7.44, 45.35], [0.67, 4.16, 45.35], [2.72, 5.14, 44.01], [1.62, 8.41, 44.01], [3.73, 9.55, 43.18], [0.61, 6.27, 43.18], [3.54, 4.92, 41.9], [0.8, 8.2, 41.9], [2.89, 7.2, 41.89], [1.45, 10.48, 41.89], [0.62, 6.26, 40.63], [3.72, 9.54, 40.62], [1.58, 8.41, 39.76], [2.76, 5.13, 39.76], [2.95, 9.74, 38.49], [1.39, 6.47, 38.49], [3.59, 7.47, 38.49], [0.75, 4.19, 38.49], [2.76, 5.13, 37.23], [1.58, 8.41, 37.23], [3.72, 9.54, 36.36], [0.62, 6.26, 36.36], [3.53, 4.92, 35.1], [0.81, 8.2, 35.1], [2.89, 7.2, 35.1], [1.45, 10.48, 35.09], [0.62, 6.26, 33.83], [3.72, 9.54, 33.83], [1.58, 8.41, 32.96], [2.76, 5.13, 32.96], [2.93, 9.75, 31.7], [1.4, 6.48, 31.7], [3.59, 7.46, 31.71], [0.74, 4.19, 31.71], [2.74, 5.12, 30.41], [1.58, 8.39, 30.41], [3.75, 9.53, 29.6], [0.56, 6.26, 29.59], [3.62, 4.85, 28.3], [0.69, 8.15, 28.28], [2.78, 7.23, 28.23], [1.51, 10.5, 28.27], [0.48, 6.27, 27.03], [3.8, 9.6, 27.05], [1.69, 14.93, 46.57], [2.65, 11.65, 46.57], [2.86, 16.35, 45.31], [1.47, 13.08, 45.31], [3.67, 14.0, 45.35], [0.67, 10.72, 45.35], [2.72, 11.69, 44.01], [1.62, 14.97, 44.01], [3.73, 16.11, 43.18], [0.61, 12.83, 43.18], [3.54, 11.48, 41.9], [0.8, 14.76, 41.9], [2.89, 13.76, 41.89], [1.45, 17.04, 41.89], [0.62, 12.82, 40.63], [3.72, 16.1, 40.62], [1.58, 14.97, 39.76], [2.76, 11.69, 39.76], [2.95, 16.3, 38.49], [1.39, 13.02, 38.49], [3.59, 14.02, 38.49], [0.75, 10.75, 38.49], [2.76, 11.68, 37.23], [1.58, 14.96, 37.23], [3.72, 16.1, 36.36], [0.62, 12.82, 36.36], [3.53, 11.48, 35.1], [0.81, 14.76, 35.1], [2.89, 13.76, 35.1], [1.45, 17.04, 35.09], [0.62, 12.82, 33.83], [3.72, 16.1, 33.83], [1.58, 14.97, 32.96], [2.76, 11.69, 32.96], [2.94, 16.31, 31.7], [1.4, 13.04, 31.71], [3.59, 14.03, 31.71], [0.74, 10.74, 31.71], [2.74, 11.67, 30.42], [1.59, 14.95, 30.41], [3.78, 16.1, 29.59], [0.57, 12.81, 29.62], [3.59, 11.42, 28.32], [0.72, 14.68, 28.3], [2.8, 13.78, 28.27], [1.56, 17.07, 28.23], [0.5, 12.83, 27.07], [3.86, 16.11, 27.03]], "largest_force_eV_per_A": 0.066}, "run_times": ["structure search with the learned potential PET-MAD and D3 (208 atoms): 445 s on 16 vCPUs (Intel Xeon).", "r²SCAN+rVV10 potentials and edges of a bulk crystal in our DFT code, 2 runs (4 to 16 atoms): 5 to 12 s each on 16 vCPUs (AMD EPYC).", "HSE06 band edges of a bulk crystal in our DFT code, 2 runs (4 to 16 atoms): 8 to 9 s each on 16 vCPUs (AMD EPYC, Intel Xeon).", "r²SCAN+rVV10 relaxation of a slab in our DFT code, 3 runs (64 to 208 atoms): 103 to 896 s each on 16 vCPUs (Intel Xeon).", "r²SCAN+rVV10 single point of a slab in our DFT code (208 atoms): 244 s on 60 vCPUs (Intel Xeon).", "r²SCAN+rVV10 single point of a slab in our DFT code, 2 runs (64 to 144 atoms): 69 to 170 s each on 16 vCPUs (Intel Xeon)."]}